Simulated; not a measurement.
{"formula": "Ti5MoIr6", "space_group": "Immm", "property": "plasma frequency and Fermi velocity", "method": {"name": "r²SCAN", "program": "The DFT code and BoltzTraP2 26.3.1", "known_error": "In our tests on 28 metals, its plasma frequencies missed the measured ones by 13% in the median and were mostly too high, most of all in the magnets Fe and FeSn, at 1.7 and 2.6 times the measured."}, "notes": ["BoltzTraP2 interpolated the bands from 1319 irreducible k-points. The sums over the Fermi surface are at 300 K, without spin–orbit coupling. The plasma frequency is Drude's, unscreened. All electrons are taken to have one mean free path λ, which isn't calculated. Correlations that make electrons heavier are left out."], "structure": {"cell": {"a": 4.155, "b": 7.042, "c": 12.147}, "sites": [["Ti", "2a", 0, 0, 0], ["Ti", "4i", 0, 0, 0.3604], ["Ti", "4j", 0.5, 0, 0.1861], ["Mo", "2d", 0.5, 0, 0.5], ["Ir", "4h", 0, 0.2859, 0.5], ["Ir", "8l", 0, 0.2288, 0.1673]], "relaxed_in": "r²SCAN", "starting_structure": "a guess, made by putting other elements into another crystal's structure, and relaxing or resizing it with learned potentials"}, "values": {"plasma_frequency_eV": 3.62, "rms_fermi_velocity_1e5_m_per_s": 4.27, "resistivity_times_mean_free_path_1e-16_ohm_m2": 17.4, "lowest_plasma_frequency_eV": 3.13, "highest_plasma_frequency_eV": 3.87, "resistivity_times_mean_free_path_along_best_axis_1e-16_ohm_m2": 14.0, "resistivity_times_mean_free_path_along_worst_axis_1e-16_ohm_m2": 30.4}, "ground_state": {"method": "r²SCAN", "program": "dft", "energy_above_hull_meV_per_atom": 0, "magnetic_order": "none"}, "notes_on_the_results": {"notes": ["The plasma frequency is 3.87 eV along a, 3.83 along b and 3.13 along c, with a root mean square of 3.62. On their own k-mesh, these sums have 0.41 states per eV and atom at the Fermi level.", "The resistivity times λ is 14.0 × 10⁻¹⁶ Ω m² along b, 14.6 along a and 30.4 along c, with a harmonic mean of 17.4."]}, "run_times": {"this_property": ["r²SCAN single point with band energies, 8 runs (12 atoms, 240 k-points): from 14 s (bands at 93 k-points) to 25 s (bands at 659 k-points) on 16 vCPUs (AMD EPYC), summing to 2.8 min.", "BoltzTraP2, band interpolation and Boltzmann transport, 4 runs (12 atoms, 6 bands): from 5 s (93 irreducible k-points) to 14 s (1,319 irreducible k-points) on 4 vCPUs (AMD EPYC), summing to 31 s.", "Together these used 47 vCPU-minutes."]}}